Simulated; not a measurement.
{"property": "how strain changes a point defect's energies", "host": "cuprite Cu2O", "formula": "Cu2O", "defect": "Cl on a site of O paired with a vacancy of O", "symbol": "Cl_O–v_O", "method": "Plane-wave PAW DFT, in a supercell of 120 sites with one k-point away from Γ, Gaussian smearing of 0.01 eV and no symmetry, at 0 K and without vibrations, dispersion or spin–orbit coupling. Each charge starts from its own lowest site, structure and spin, which a search of many sites, rebonded shapes and random moves had found in r²SCAN and HSE06, without strain and with an older build. HSE06 relaxed the atoms to 0.005 eV/Å without strain, and to 0.01 at each strain of the series. DD-r²SCAN, r²SCAN and HSEsol each moved the atoms again, without strain. Each method has its own lattice and elastic constants, and its cutoff's middle is 510 eV in HSE06, 570 eV in DD-r²SCAN, 570 eV in r²SCAN and 570 eV in HSEsol. DD-r²SCAN is a dielectric-dependent global hybrid on r²SCAN, whose 12.1% of exact exchange is the inverse of r²SCAN's optical permittivity. Each relaxed cell was searched for lower electronic states, with an open shell's net spin held. A strained one starts from the unstrained structure and magnetic order, so another form may come lower under strain. Dipoles come from the stress less the perfect supercell's, averaged over the defect's own symmetry. Charged formation energies have Kumagai and Oba's correction, with r²SCAN's static permittivity and its slope in the strain. Their dipoles take the band edge's own slope, in place of the program's estimated offset.", "known_error": "Against measurements, and as a share of their mean size, HSE06 missed the volumes of 12 dopants in Si, Ge, GaAs and diamond by 20% on average, the pressure shifts of 16 levels in Si, Ge, GaAs and InP by 19%, and the traceless dipoles of 6 defects in Si and diamond by 26%, with every clear sign right. Most of those levels' shifts are largely the band's own. No other host was checked, and so no oxide or nitride.", "definitions": "Strain and stress are positive in tension. The conventional cell's a lies along x and its b in the plane of x and y, and tensors are listed as xx, yy, zz, yz, xz and xy. The elastic dipole is minus the formation energy's slope in the strain, with the atoms' chemical potentials fixed. The relaxation volume is that energy's slope in the pressure, where 1 Å³ is 6.24 meV/GPa. It's the crystal's change of volume at a fixed number of sites. An atom's listed neighbours are only its nearest, and may leave out bonds that are over about a tenth longer. So these volumes and the series leave out the new site that a vacancy's atom may take elsewhere, which its formation volume and enthalpy would include. A charged defect's values depend on where its electrons go, and have the Fermi level tied to the valence band's top unless they name the conduction band. Where a strain splits either edge, dipoles and slopes take its mean, while the series takes the highest valence state and the lowest conduction one. Under biaxial strain the crystal is a film on the named plane with a free face, and under uniaxial stress a bar along the named direction with free sides, both by linear elasticity. Planes or directions that are alike in HSE06 are listed apart where another method tells them apart. They may be alike only by chance. Otherwise that method's state has less symmetry, or a slight distortion was averaged away in HSE06, and then which of them is singled out is arbitrary. Slopes are for the printed orientation under each equivalent plane or direction. The series takes at each sign the one that lowers the energy most, as if the defect could turn. Each charge is oriented and turned by itself, so the difference of two charges' printed slopes needn't be a level's. The values hold only for the printed form and its copies under the host's symmetry. Any form on an unlike site or along an unlike bond wasn't strained, though it can lie close in energy and have slopes of the other sign.", "notes": ["All the methods share a supercell and k-point that needn't have the host's symmetry. Where an unpaired electron has nearly equal orbitals to choose from, that can pick one or turn the dipole.", "r²SCAN has no value for the charge 0, since an atom moved 0.61 Å from HSE06's structure."], "host_crystal": {"space_group": "Pn-3m", "a_b_c_Å": {"HSE06": [4.282, 4.282, 4.282], "DD-r²SCAN": [4.249, 4.249, 4.249], "r²SCAN": [4.247, 4.247, 4.247], "HSEsol": [4.227, 4.227, 4.227]}, "volume_per_atom_Å3": {"HSE06": 13.08, "DD-r²SCAN": 12.78, "r²SCAN": 12.77, "HSEsol": 12.59}, "bulk_modulus_GPa": {"HSE06": 114, "DD-r²SCAN": 126, "r²SCAN": 128, "HSEsol": 129}, "elastic_constants_in_HSE06_GPa": {"C11": 127, "C12": 108, "C44": 13}, "band_gap_eV": {"HSE06": 1.97, "DD-r²SCAN": 1.83, "r²SCAN": 0.79, "HSEsol": 2.05}, "gap_under_pressure_meV_per_GPa": {"HSE06": 23.9, "DD-r²SCAN": 20.7, "r²SCAN": 18.2, "HSEsol": 23.0}, "dipole_to_add_per_unit_charge_for_the_conduction_band_in_HSE06_eV": [2.7, 2.7, 2.7, 0.0, 0.0, 0.0]}, "states": [{"charge": 1, "net_spin_μB": 0, "structure_in_HSE06": {"point_group_within_0.1_Å": "m", "in_words": "One Cl has 3 Cu at 2.17 Å and 1 Cu at 2.34 Å, and lies 0.15 Å from a site of O, which in the perfect crystal has 4 neighbours at a mean 1.85 Å. A site of O, which in the perfect crystal has 4 neighbours at a mean 1.85 Å, is empty, with 1 Cu at 1.22 Å and 3 Cu at 1.59 to 1.65 Å from its middle. The host's other largest moves are Cu by 0.63 Å, Cu by 0.34 Å, Cu by 0.32 Å and Cu by 0.31 Å.", "nearest_atoms_Å": ["Cl -1.03 -1.03 -1.02", "Cu 0.33 0.29 0.35", "Cu 2.03 2.01 0.27", "Cu 0.27 2.03 2.04", "Cu 2.05 0.27 2.06", "Cu 0.13 -2.31 -2.34", "Cu -2.33 -2.35 0.12", "Cu -2.31 0.16 -2.29"]}, "Bader_charges_and_volumes_in_HSE06": "Cl -0.57 e and 18.9 Å³; the perfect host's Cu +0.58 e and 14.2 Å³; the perfect host's O -1.16 e and 10.9 Å³", "elastic_dipole_eV": {"HSE06": [1.6, 1.7, 1.6, 0.4, 0.3, 0.4], "DD-r²SCAN": [0.2, 0.3, 0.2, 0.3, 0.3, 0.3], "r²SCAN": [-1.0, -1.1, -1.0, 0.4, 0.4, -0.2], "HSEsol": [0.7, 0.8, 0.7, 0.3, 0.3, 0.3]}, "relaxation_volume_Å3": {"HSE06": 2.3, "DD-r²SCAN": 0.3, "r²SCAN": -1.3, "HSEsol": 0.9}, "relaxation_volume_with_the_Fermi_level_at_the_conduction_band_Å3": {"HSE06": 6.2, "DD-r²SCAN": 3.6, "r²SCAN": 1.6, "HSEsol": 4.6}, "slopes_of_the_formation_energy": {"meV_per_%_of_biaxial_strain": {"(0 0 1), (1 0 0)": {"HSE06": -6, "DD-r²SCAN": -1, "r²SCAN": 3, "HSEsol": -3}, "(0 1 0)": {"HSE06": -3, "DD-r²SCAN": 1, "r²SCAN": 1, "HSEsol": 1}}, "meV_per_%_of_strain_under_uniaxial_stress": {"[1 1 0]": {"HSE06": -7, "DD-r²SCAN": -4, "r²SCAN": 3, "HSEsol": -6}, "[1 0 1]": {"HSE06": -6, "DD-r²SCAN": -5, "r²SCAN": -7, "HSEsol": -4}, "[1 0 -1], [0 1 -1]": {"HSE06": 3, "DD-r²SCAN": 4, "r²SCAN": 7, "HSEsol": 4}, "[1 -1 0]": {"HSE06": 3, "DD-r²SCAN": 4, "r²SCAN": -2, "HSEsol": 4}, "[0 1 1]": {"HSE06": -7, "DD-r²SCAN": -4, "r²SCAN": -5, "HSEsol": -6}}}}, {"charge": 0, "net_spin_μB": 1, "structure_in_HSE06": {"point_group_within_0.04_Å": "m", "in_words": "One Cl has 1 Cu at 2.16 Å and 3 Cu at 2.41 to 2.42 Å, and lies 0.69 Å from a site of O, which in the perfect crystal has 4 neighbours at a mean 1.85 Å. One Cu lies between the sites, with 1 Cl at 2.16 Å, 3 Cu at 2.36 to 2.43 Å and 2 Cu at 2.85 to 2.86 Å. A site of Cu, which in the perfect crystal has 2 neighbours at a mean 1.85 Å, is empty, with 1 Cl at 1.18 Å from its middle. A site of O, which in the perfect crystal has 4 neighbours at a mean 1.85 Å, is empty, with 1 Cu at 1.57 Å and 2 Cu at 1.82 to 1.83 Å from its middle. The host's other largest moves are Cu by 0.66 Å, Cu by 0.66 Å, Cu by 0.63 Å and Cu by 0.47 Å.", "nearest_atoms_Å": ["Cl 0.84 1.06 0.83", "Cu -0.18 -0.56 -0.18", "Cu -1.88 -0.18 -1.89", "Cu -2.01 -2.05 -0.22", "Cu -0.21 -2.05 -2.01", "Cu 2.59 2.71 0.77", "Cu 2.53 0.86 2.54", "Cu 0.76 2.71 2.60", "Cu 0.17 -1.89 2.31", "Cu 2.31 -1.90 0.17"]}, "Bader_charges_and_volumes_in_HSE06": "Cl -0.64 e and 20.9 Å³; Cu +0.18 e and 14.8 Å³", "elastic_dipole_eV": {"HSE06": [-5.6, -4.5, -5.6, 3.4, 3.1, 3.4], "DD-r²SCAN": [-9.3, -7.6, -9.3, 2.9, 2.9, 2.9], "HSEsol": [-8.2, -6.7, -8.2, 3.2, 2.9, 3.2]}, "relaxation_volume_Å3": {"HSE06": -7.3, "DD-r²SCAN": -11.1, "HSEsol": -9.6}, "slopes_of_the_formation_energy": {"meV_per_%_of_biaxial_strain": {"(0 0 1), (1 0 0)": {"HSE06": 6, "DD-r²SCAN": 7, "HSEsol": 7}, "(0 1 0)": {"HSE06": 35, "DD-r²SCAN": 53, "HSEsol": 46}}, "meV_per_%_of_strain_under_uniaxial_stress": {"[1 1 0], [0 1 1]": {"HSE06": -43, "DD-r²SCAN": -40, "HSEsol": -43}, "[1 0 1]": {"HSE06": -29, "DD-r²SCAN": -27, "HSEsol": -26}, "[1 0 -1]": {"HSE06": 53, "DD-r²SCAN": 56, "HSEsol": 55}, "[1 -1 0], [0 1 -1]": {"HSE06": 47, "DD-r²SCAN": 44, "HSEsol": 47}}}}, {"charge": -1, "net_spin_μB": 0, "structure_in_HSE06": {"point_group_within_0.1_Å": "m", "in_words": "One Cl lies between the sites, with 1 Cu at 2.14 Å and 1 Cu at 2.59 Å. One Cu lies between the sites, with 1 Cl at 2.14 Å, 3 Cu at 2.35 to 2.47 Å and 2 Cu at 2.70 to 2.71 Å. A site of O, which in the perfect crystal has 4 neighbours at a mean 1.85 Å, is empty, with 1 Cu at 1.50 Å and 2 Cu at 1.88 Å from its middle. A site of O, which in the perfect crystal has 4 neighbours at a mean 1.85 Å, is empty, with 3 Cu at 1.81 to 1.90 Å from its middle. In all, the count of empty sites is 3, and that of guests and atoms off their own sites 2. The host's other largest moves are Cu by 0.68 Å, Cu by 0.67 Å, Cu by 0.61 Å and Cu by 0.52 Å.", "nearest_atoms_Å": ["Cu 0.30 1.00 0.31", "Cl -0.17 -1.02 -0.20", "Cu 2.01 0.52 2.02", "Cu -2.43 -2.23 -0.67", "Cu -0.67 -2.23 -2.42", "Cu 2.17 2.42 0.39", "Cu 0.39 2.42 2.18", "Cu -2.40 -0.52 -2.40", "Cu -2.13 2.15 -0.01", "Cu -0.03 2.14 -2.13"]}, "Bader_charges_and_volumes_in_HSE06": "Cl -0.66 e and 21.5 Å³; Cu +0.20 e and 14.3 Å³", "elastic_dipole_eV": {"HSE06": [-7.4, -6.0, -7.4, 2.8, 4.5, 2.8], "DD-r²SCAN": [-10.5, -9.0, -10.6, 2.5, 4.3, 1.9], "r²SCAN": [-12.0, -10.1, -12.2, 1.8, 3.9, 1.1], "HSEsol": [-10.0, -8.5, -10.0, 2.4, 4.4, 2.4]}, "relaxation_volume_Å3": {"HSE06": -9.8, "DD-r²SCAN": -12.7, "r²SCAN": -14.3, "HSEsol": -11.9}, "relaxation_volume_with_the_Fermi_level_at_the_conduction_band_Å3": {"HSE06": -13.6, "DD-r²SCAN": -16.1, "r²SCAN": -17.3, "HSEsol": -15.5}, "slopes_of_the_formation_energy": {"meV_per_%_of_biaxial_strain": {"(0 0 1)": {"HSE06": 9, "DD-r²SCAN": 9, "r²SCAN": 8, "HSEsol": 11}, "(0 1 0)": {"HSE06": 46, "DD-r²SCAN": 55, "r²SCAN": 65, "HSEsol": 51}, "(1 0 0)": {"HSE06": 9, "DD-r²SCAN": 12, "r²SCAN": 14, "HSEsol": 11}}, "meV_per_%_of_strain_under_uniaxial_stress": {"[1 1 0]": {"HSE06": -34, "DD-r²SCAN": -25, "r²SCAN": -16, "HSEsol": -29}, "[1 0 1]": {"HSE06": -44, "DD-r²SCAN": -46, "r²SCAN": -49, "HSEsol": -45}, "[1 0 -1]": {"HSE06": 75, "DD-r²SCAN": 78, "r²SCAN": 75, "HSEsol": 77}, "[1 -1 0]": {"HSE06": 40, "DD-r²SCAN": 30, "r²SCAN": 19, "HSEsol": 36}, "[0 1 1]": {"HSE06": -34, "DD-r²SCAN": -32, "r²SCAN": -26, "HSEsol": -29}, "[0 1 -1]": {"HSE06": 40, "DD-r²SCAN": 39, "r²SCAN": 32, "HSEsol": 36}}}}], "levels": [{"transition": "(+1/0)", "notes": ["In HSE06 the two levels of the charge 0 are in reverse order, so it's only metastable."], "above_the_valence_band_eV": {"HSE06": 1.52, "DD-r²SCAN": 1.01, "HSEsol": 1.4}, "growth_of_its_distance_from_the_valence_band_meV_per_GPa": {"HSE06": -60, "DD-r²SCAN": -71, "HSEsol": -65}, "growth_of_its_distance_from_the_conduction_band_meV_per_GPa": {"HSE06": 84, "DD-r²SCAN": 92, "HSEsol": 88}}, {"transition": "(0/-1)", "notes": ["In HSE06 the two levels of the charge 0 are in reverse order, so it's only metastable."], "above_the_valence_band_eV": {"HSE06": 1.43, "DD-r²SCAN": 1.15, "HSEsol": 1.39}, "growth_of_its_distance_from_the_valence_band_meV_per_GPa": {"HSE06": -16, "DD-r²SCAN": -10, "HSEsol": -14}, "growth_of_its_distance_from_the_conduction_band_meV_per_GPa": {"HSE06": 40, "DD-r²SCAN": 31, "HSEsol": 37}}], "agreement_of_the_methods": "Each of the defect's volumes and slopes has 3 to 4 methods. Of the 23 that aren't close to zero, they differ on the sign of 1 (the volume of the charge +1), and their range is a median 24% of the largest size. They agree on the order of the charges' volumes.", "series_in_HSE06": {"hydrostatic_pressure": {"volume_change_%": [-1.5, 0.0, 1.5], "pressure_GPa": [1.77, 0.0, -1.64], "band_gap_eV": [2.007, 1.966, 1.925], "charge_+1": {"change_in_formation_energy_meV": [20, 0, -30], "the_same_at_the_conduction_band_meV": [62, 0, -71], "mean_distance_from_Cl_to_its_4_nearest_Cu_Å": [2.192, 2.211, 2.231], "mean_distance_from_an_empty_site_of_O_to_its_neighbours_Å": [1.508, 1.519, 1.531]}, "charge_0": {"change_in_formation_energy_meV": [-91, 0, 66], "mean_distance_from_Cl_to_its_4_nearest_Cu_Å": [2.349, 2.352, 2.358], "mean_distance_from_an_empty_site_of_O_to_its_neighbours_less_any_that_has_left_its_site_Å": [1.724, 1.739, 1.754]}, "charge_-1": {"change_in_formation_energy_meV": [-118, 0, 92], "mean_distance_from_Cl_to_its_1_nearest_Cu_Å": [2.142, 2.143, 2.145], "mean_distance_from_an_empty_site_of_O_to_its_neighbours_less_any_that_has_left_its_site_Å": [1.777, 1.798, 1.82]}, "(+1/0)_above_the_valence_band_eV": [1.411, 1.522, 1.618], "(0/-1)_above_the_valence_band_eV": [1.403, 1.43, 1.456], "notes": ["At -1.5%, 0 and +1.5%, the two levels of the charge 0 are in reverse order, so it isn't stable at any Fermi level there."]}, "biaxial_strain_on_(0 0 1)_unless_another_is_named": {"strain_%": [-2.0, -1.0, 0.0, 1.0, 2.0], "stress_GPa": [-1.04, -0.52, 0.0, 0.51, 1.02], "volume_change_per_unit_strain": 0.3, "band_gap_eV": [1.921, 1.945, 1.966, 1.904, 1.847], "rise_of_the_valence_top_beyond_its_mean_slope_meV": [54, 27, 0, 51, 96], "charge_+1": {"plane": ["(0 1 0)", "(0 1 0)", null, "(0 0 1)", "(0 0 1)"], "change_in_formation_energy_meV": [49, 28, 0, 43, 76], "the_same_at_the_conduction_band_meV": [4, 7, 0, -18, -42], "mean_distance_from_Cl_to_its_4_nearest_Cu_Å": [2.205, 2.207, 2.211, 2.215, 2.22], "mean_distance_from_an_empty_site_of_O_to_its_neighbours_Å": [1.514, 1.516, 1.519, 1.521, 1.524]}, "charge_0": {"plane": ["(0 1 0)", "(0 1 0)", null, "(0 0 1)", "(0 0 1)"], "change_in_formation_energy_meV": [-79, -38, 0, 5, 8], "mean_distance_from_Cl_to_its_4_nearest_Cu_Å": [2.364, 2.358, 2.352, 2.356, 2.36], "mean_distance_from_an_empty_site_of_O_to_its_neighbours_less_any_that_has_left_its_site_Å": [1.729, 1.734, 1.739, 1.741, 1.744]}, "charge_-1": {"plane": ["(0 1 0)", "(0 1 0)", null, "(0 0 1)", "(0 0 1)"], "change_in_formation_energy_meV": [-149, -74, 0, -43, -80], "mean_distance_from_Cl_to_its_1_nearest_Cu_Å": [2.143, 2.143, 2.143, 2.144, 2.144], "mean_distance_from_an_empty_site_of_O_to_its_neighbours_less_any_that_has_left_its_site_Å": [1.787, 1.792, 1.798, 1.801, 1.804]}, "(+1/0)_above_the_valence_band_eV": [1.394, 1.456, 1.522, 1.483, 1.454], "(0/-1)_above_the_valence_band_eV": [1.36, 1.394, 1.43, 1.382, 1.342], "notes": ["At -2%, -1%, 0, +1% and +2%, the two levels of the charge 0 are in reverse order, so it isn't stable at any Fermi level there."]}, "uniaxial_stress_along_[1 1 0]_unless_another_is_named": {"strain_%": [-1.0, 0.0, 1.0], "stress_GPa": [-0.35, 0.0, 0.35], "volume_change_per_unit_strain": 0.1, "band_gap_eV": [1.945, 1.966, 1.945], "rise_of_the_valence_top_beyond_its_mean_slope_meV": [23, 0, 17], "charge_+1": {"direction": ["[1 0 -1]", null, "[1 1 0]"], "change_in_formation_energy_meV": [19, 0, 12], "the_same_at_the_conduction_band_meV": [-2, 0, -9], "mean_distance_from_Cl_to_its_4_nearest_Cu_Å": [2.211, 2.211, 2.213], "mean_distance_from_an_empty_site_of_O_to_its_neighbours_Å": [1.519, 1.519, 1.52]}, "charge_0": {"direction": ["[1 0 -1]", null, "[1 1 0]"], "change_in_formation_energy_meV": [-51, 0, -42], "mean_distance_from_Cl_to_its_4_nearest_Cu_Å": [2.361, 2.352, 2.359], "mean_distance_from_an_empty_site_of_O_to_its_neighbours_less_any_that_has_left_its_site_Å": [1.74, 1.739, 1.743]}, "charge_-1": {"direction": ["[1 0 -1]", null, "[1 0 1]"], "change_in_formation_energy_meV": [-96, 0, -62], "mean_distance_from_Cl_to_its_1_nearest_Cu_Å": [2.145, 2.143, 2.145], "mean_distance_from_an_empty_site_of_O_to_its_neighbours_less_any_that_has_left_its_site_Å": [1.802, 1.798, 1.808]}, "(+1/0)_above_the_valence_band_eV": [1.452, 1.522, 1.468], "(0/-1)_above_the_valence_band_eV": [1.385, 1.43, 1.41], "notes": ["At -1%, 0 and +1%, the two levels of the charge 0 are in reverse order, so it isn't stable at any Fermi level there."]}}, "run_times": ["HSE06 relaxation and search for lower states of the perfect supercell, in the DFT code (120 atoms): 37 s on one H200.", "HSE06 relaxation and search for lower states, in the DFT code, 3 runs (119 atoms): 40 to 72 s each on one H100.", "HSE06 relaxations and searches for lower states under strain of the perfect supercell, in the DFT code, 5 runs (120 atoms): 62 to 123 s each on one H200.", "HSE06 relaxations and searches for lower states under strain of the perfect supercell, in the DFT code (120 atoms): 118 s on one H100.", "HSE06 relaxations and searches for lower states under strain, in the DFT code, 3 runs (119 atoms): 226 to 275 s each on one H100.", "DD-r²SCAN relaxation and search for lower states of the perfect supercell, in the DFT code (120 atoms): 50 s on one H100.", "DD-r²SCAN relaxation and search for lower states, in the DFT code, 3 runs (119 atoms): 49 to 61 s each on one H100.", "r²SCAN relaxation and search for lower states of the perfect supercell, in the DFT code (120 atoms): 319 s on 8 vCPUs (AMD EPYC).", "r²SCAN relaxation and search for lower states, in the DFT code, 3 runs (119 atoms): 275 to 909 s each on 8 vCPUs (AMD EPYC 9755, Intel Xeon).", "HSEsol relaxation and search for lower states of the perfect supercell, in the DFT code (120 atoms): 57 s on one H200.", "HSEsol relaxation and search for lower states, in the DFT code, 3 runs (119 atoms): 51 to 53 s each on one H100."]}